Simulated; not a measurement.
{"step": "SiClF* → SiF* + Cl*", "face": "IrSi(011)", "method": "r²SCAN+rVV10 single points in two plane-wave PAW programs, our DFT code and VASP 6.6.1 (at 600 eV, mostly on its GW or hard potentials, with real-space projectors and from a rough start in RPBE), on a saddle and the minima on its two sides, as rev-vdW-DF2 made them from a learned potential's path. They share the slab of 96 atoms, the k-mesh and the smearing. Both values are without spin, so that they can be compared. rev-vdW-DF2 found no moment at the saddle, though r²SCAN may have a lower, magnetic state. The minima needn't be the lowest states of the reactants and products, and a star marks what is adsorbed. This tests the programs, and says nothing of the functional's own error.", "bonded": {"before": "Si to 2 Ir; Cl to 1 Si", "top": "Si to 2 Ir and 1 Si; Cl to 1 Si", "after": "Si to 3 Ir and 2 Si; Cl to 1 Si"}, "top_above_the_minimum_before_it_eV": {"our DFT code": 0.448, "VASP": 0.445, "difference": "0.003 eV, 0.7% of their mean size"}, "top_above_the_minimum_after_it_eV": {"our DFT code": 0.463, "VASP": 0.469, "difference": "0.006 eV, 1.3% of their mean size"}, "run_times": ["r²SCAN+rVV10 single point on a slab in our DFT code, with a search for lower electronic states, 3 runs (99 atoms): 131 to 364 s each on 16 vCPUs (AMD EPYC, Intel Xeon)."]}